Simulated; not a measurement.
{"subject": "Segregation of C to the Σ13 (431)[-111] symmetric tilt boundary of W (bcc)", "series": ["Guests at the Σ13 (431)[-111] symmetric tilt boundary of W (bcc), in which the guest changes", "C at the grain boundaries of W (bcc), in which the boundary changes", "C at the Σ13 (431)[-111] symmetric tilt boundary of bcc metals, in which the host changes"], "method": "Plane-wave PAW r²SCAN, at a cutoff of 390 eV, with no spin–orbit coupling, zero-point energy or entropy. The periodic cell has 160 sites and one guest for every 1.02 nm² of the boundary, 10.4 Å from its images. Its size is fixed, and its second boundary, whose atoms are held, is 12.7 Å away. The learned potential PET-MAD proposed forms at the boundary from 60 starts. r²SCAN relaxed 7 of those forms, mostly the likeliest to be lowest. The perfect crystal, in a cell of 128 sites, was searched likewise. The starts had the guest both on sites and in holes, and an atom that it replaces goes to the perfect crystal. A guest beside a vacancy wasn't tried, and a large one may lie lower there. Relaxations ran to 0.015 eV/Å, looser than the program's default, on 4 k-points with a Gaussian smearing of 0.25 eV. Each energy is a single point on 24 k-points, at a smearing of 0.15 eV, with a search for lower electronic states, extrapolated to no smearing. In those the program solves a few k-points and interpolates to the rest, which isn't its default, and the search's trials take a coarser mesh. The other cells' meshes are about as dense. The other methods are such single points on r²SCAN's lowest structures, scaled to their own volume of W: PBEsol (390 eV, lengths × 0.9952) and RPBE (390 eV, lengths × 1.0091). Neighbours are an element's atoms up to 1.25 times as far as its nearest. A segregation energy is a form's energy less that of the guest's lowest form in the perfect crystal, so a negative one means that the boundary binds it. Whether the guest would dissolve or precipitate isn't tested.", "known_errors": "In our tests on 14 cases in metals, twice the area moved the lowest segregation energy by 0.04 eV on average (6% of the mean size, and at most 0.20 eV), and the change in the work of separation by 0.05 eV on average (5% of the mean size, and at most 0.39 eV). Harder searches on other potentials found a form over 0.05 eV lower, in the bulk or at the boundary, in none of 40 random cases, and on the faces in 1 of 40.", "lab_check": "This sort missed its lab check, of segregation energies in metals. Differences between guests' enthalpies in one metal were off by 0.43 eV, or 139% of their measured size. The median of three of our higher-energy boundaries stood for a polycrystal. Ours is the lowest site's energy at 0 K, while a measurement is made hot, and averages over many sites.", "clean_boundary": {"method": "r²SCAN", "crystal": "bcc", "sigma": 13, "disorientation_deg": 27.8, "energy_J_m2": 2.544, "excess_volume_A": 0.31, "work_of_separation_J_m2": 5.02, "roomiest_hole_radius_A": 2.1, "roomiest_hole_radius_in_the_bulk_A": 1.77, "repeat_in_coincidence_cells": 1, "found_by": "A search of 2,739 trials on interatomic potentials, ranked by the learned PET-MAD, varied the grains' slide, the boundary's number of atoms and its repeat, at the crystal's composition. r²SCAN relaxed the lowest candidates, and this is the lowest of those that ended soundly, or the simplest that ties with it."}, "doubts": ["Some of these results are doubtful; see the notes after them."], "in_the_perfect_crystal": [{"form": "interstitial", "r²SCAN": {"nearest_site_of_the_clean_cell_A": 1.58, "guest_to_neighbours_A": {"W": [1.93, 1.93, 2.2, 2.2, 2.2, 2.2]}, "guest_Voronoi_volume_A3": 9.3, "largest_move_of_the_host_A": 0.35, "guest_Bader_charge_e": -1.72}}, {"form": "in place of W", "r²SCAN": {"site_without_the_guest": {"neighbours": "14 W at a mean 2.92 Å", "Voronoi_volume_A3": 15.9}, "guest_off_that_site_A": 1.31, "guest_to_neighbours_A": {"W": [2.12, 2.14, 2.14, 2.14, 2.14]}, "guest_Voronoi_volume_A3": 13.2, "largest_move_of_the_host_A": 0.26, "guest_Bader_charge_e": -1.48, "above_the_lowest_eV": 1.44}}], "at_the_boundary": [{"form": "interstitial, 0.7 Å from the plane", "such_places_per_nm2": 7.81, "r²SCAN": {"nearest_site_of_the_clean_cell_A": 2.02, "guest_to_neighbours_A": {"W": [2.11, 2.13, 2.16, 2.22, 2.3, 2.34]}, "guest_Voronoi_volume_A3": 11.1, "largest_move_of_the_host_A": 0.12, "guest_Bader_charge_e": -1.6, "segregation_energy_eV": -2.33}}, {"form": "interstitial, 1.3 Å from the plane", "such_places_per_nm2": 7.81, "r²SCAN": {"nearest_site_of_the_clean_cell_A": 1.5, "guest_to_neighbours_A": {"W": [2.07, 2.09, 2.15, 2.17, 2.19, 2.22]}, "guest_Voronoi_volume_A3": 10.2, "largest_move_of_the_host_A": 0.75, "guest_Bader_charge_e": -1.68, "segregation_energy_eV": -2.32}}, {"form": "interstitial, 1.8 Å from the plane", "such_places_per_nm2": 7.81, "r²SCAN": {"nearest_site_of_the_clean_cell_A": 1.34, "guest_to_neighbours_A": {"W": [2.04, 2.07, 2.18, 2.21, 2.21, 2.24]}, "guest_Voronoi_volume_A3": 10.5, "largest_move_of_the_host_A": 0.87, "guest_Bader_charge_e": -1.67, "segregation_energy_eV": -2.01}}, {"form": "interstitial, 0.7 Å from the plane", "such_places_per_nm2": 7.81, "r²SCAN": {"nearest_site_of_the_clean_cell_A": 1.87, "guest_to_neighbours_A": {"W": [2.07, 2.07, 2.08, 2.09, 2.22]}, "guest_Voronoi_volume_A3": 11.6, "largest_move_of_the_host_A": 0.21, "guest_Bader_charge_e": -1.51, "segregation_energy_eV": -1.99}}, {"form": "interstitial, 0.6 Å from the plane", "such_places_per_nm2": 7.81, "r²SCAN": {"nearest_site_of_the_clean_cell_A": 1.63, "guest_to_neighbours_A": {"W": [2.0, 2.0, 2.12, 2.13, 2.32]}, "guest_Voronoi_volume_A3": 11.0, "largest_move_of_the_host_A": 0.38, "guest_Bader_charge_e": -1.63, "segregation_energy_eV": -1.73}}, {"form": "interstitial, 2.1 Å from the plane", "such_places_per_nm2": 7.81, "r²SCAN": {"nearest_site_of_the_clean_cell_A": 1.44, "guest_to_neighbours_A": {"W": [2.02, 2.04, 2.19, 2.22, 2.22, 2.24]}, "guest_Voronoi_volume_A3": 10.2, "largest_move_of_the_host_A": 0.67, "guest_Bader_charge_e": -1.66, "segregation_energy_eV": -1.68}}], "lowest_form": {"segregation_energy_eV": {"r²SCAN": -2.33, "PBEsol": -2.28}, "agreement": "The methods agree on the sign. In r²SCAN and PBEsol the boundary binds the guest. They span 0.05 eV, or 2% of the largest."}, "cohesion": {"method": "The cell is parted at the weakest cut that was found for the clean boundary (others may be as weak) by 13 Å of vacuum, with a dipole correction, and relaxed. The change in the work of separation is the guest's energy on the faces less that in its lowest form at the boundary (Rice and Wang's measure), so a positive one strengthens it and a negative one embrittles it. This is ideal brittle parting, with no plasticity, and it matters only as far as the guest gathers there. r²SCAN relaxed 4 of the potential's forms on the faces.", "lab_check": "This sort passed its lab check, of the sign of a guest's effect on cohesion in metals. Most of those measurements are loose, and the size of the change is unchecked.", "with_the_guest_in_its_lowest_form_on_or_just_under_either_face": {"form": "added, 0.3 Å beyond the outermost plane of a face", "r²SCAN": {"guest_to_neighbours_A": {"W": [1.96, 1.99, 2.4]}, "largest_move_of_the_host_A": 0.09, "guest_Bader_charge_e": -1.31, "change_in_work_function_eV": 0.07, "segregation_energy_eV": -2.39}, "change_in_work_of_separation_eV_per_guest": {"r²SCAN": -0.06, "PBEsol": 0.15}, "at_this_coverage": {"r²SCAN": {"J_m2": -0.01, "percent_of_the_clean_work": -0.2}}, "agreement": "The methods disagree on the sign. In r²SCAN it lowers the work of separation of the boundary. In PBEsol it raises the work of separation of the boundary. They span 0.21 eV, or 140% of the largest."}, "with_the_guest_left_where_that_cut_finds_it": {"form": "added, 0.2 Å beneath the outermost plane of a face", "r²SCAN": {"guest_to_neighbours_A": {"W": [2.11, 2.13, 2.13, 2.15]}, "largest_move_of_the_host_A": 0.26, "guest_Bader_charge_e": -1.37, "change_in_work_function_eV": 0.06, "segregation_energy_eV": -2.09}, "change_in_work_of_separation_eV_per_guest": {"r²SCAN": 0.24, "PBEsol": 0.33}, "at_this_coverage": {"r²SCAN": {"J_m2": 0.04, "percent_of_the_clean_work": 0.7}}, "agreement": "The methods agree on the sign. In r²SCAN and PBEsol it raises the work of this parting, which isn't the easiest. They span 0.09 eV, or 27% of the largest."}}, "structure": {"about": "The lowest form at the boundary, relaxed in r²SCAN, in Å, from the guest outwards. The boundary is normal to z.", "cell": [[10.978, 0.0, 0.0], [-4.574, 9.329, 0.0], [0.0, 0.0, 25.476]], "atoms": "C 0.00 0.00 0.00; W -1.27 -0.11 -1.68; W 1.19 -0.48 1.70; W 0.28 -2.14 -0.12; W 0.03 1.96 1.04; W -1.62 -0.46 1.56; W 1.54 -0.14 -1.76; W 0.73 2.45 -1.37; W -2.51 -2.23 -0.13; W -2.04 2.50 -1.36; W -2.75 1.98 1.02; W 2.79 1.96 1.04; W -0.46 -2.75 -2.50; W 3.04 -2.19 -0.12; W -0.77 1.29 3.48; W -0.74 -3.03 2.23; W -0.31 1.61 -3.72; W 3.87 -0.47 1.63; W 1.98 1.31 3.51; W 2.01 -3.04 2.23; W 0.15 -1.22 4.09; W -4.00 -0.12 -1.69; W 2.29 -2.74 -2.50; W 0.56 -0.87 -4.26; W 3.48 2.46 -1.36; W 4.24 -0.13 -1.70; W -0.79 4.55 0.20; W -4.37 -0.47 1.62; W 2.44 1.61 -3.72; W 1.05 3.83 2.78; W -2.19 -0.88 -4.28; W -3.20 -2.73 -2.52; W 1.95 4.54 0.22; W -2.59 -1.22 4.09; W -1.70 3.82 2.78; W -3.05 1.61 -3.72; W -3.51 1.29 3.48; W -3.48 -3.03 2.24; W 2.91 -1.23 4.11; W -1.19 4.17 -3.11; W 1.54 4.17 -3.10; W 3.32 -0.87 -4.27; W -4.77 2.47 -1.36; W -3.53 4.56 0.20; W -5.47 1.95 1.02; W 4.73 1.29 3.49; W 4.75 -3.03 2.24; W 1.07 0.56 5.97; W 1.08 -3.74 4.69; W 0.14 3.09 5.30; W -1.25 -3.39 -4.97; W 5.77 -2.19 -0.12; W 1.49 -3.39 -4.96; W -1.68 0.56 5.96; W -1.67 -3.73 4.70; W 5.03 -2.74 -2.50; W -1.23 0.91 -6.18; W 1.51 0.91 -6.18; W -4.45 3.82 2.78; W -3.94 4.17 -3.11; W -4.92 -0.87 -4.26; W 0.59 3.42 -5.58; W -2.61 3.09 5.30; W 2.89 3.09 5.30; W -2.16 3.42 -5.57; W -0.78 -1.94 6.57; W -0.33 -1.59 -6.78; W -5.79 1.62 -3.72; W 5.65 -1.22 4.09; W 3.82 0.56 5.97; W 3.82 -3.74 4.70; W 1.96 -1.94 6.57; W 3.33 3.43 -5.57; W 4.24 -3.39 -4.96; W 2.41 -1.59 -6.78; W -3.98 0.92 -6.18; W -4.42 0.56 5.96; W 4.26 0.92 -6.18; W -3.08 -1.59 -6.78; W -3.52 -1.94 6.56; W -6.26 4.56 0.20; W -5.35 3.09 5.30; W -0.77 2.35 7.78; W -4.90 3.42 -5.57; W 4.71 -1.94 6.57; W 1.98 2.36 7.78; W 0.14 -4.45 7.17; W -6.69 4.17 -3.11; W 0.16 -0.16 8.49; W -0.34 2.71 -8.05; W 0.60 -4.12 -7.45; W -7.18 3.82 2.78; W 5.15 -1.59 -6.78; W 0.58 0.20 -8.65; W -2.15 -4.12 -7.45; W 2.41 2.71 -8.05; W -2.60 -4.45 7.17; W -3.51 2.35 7.78; W -2.58 -0.16 8.49; W 6.56 -3.74 4.70; W 2.88 -4.45 7.17; W -2.16 0.20 -8.65; W 2.90 -0.16 8.49; W -3.08 2.71 -8.05; W 3.34 -4.12 -7.45; W 6.98 -3.39 -4.97; W 3.33 0.20 -8.65; W 1.03 -2.65 9.03; W -1.72 -2.65 9.02; W -1.23 -2.32 -9.26; W 1.51 -2.32 -9.26; W -4.91 0.20 -8.65; W -5.33 -0.16 8.49; W 3.77 -2.65 9.02; W 5.63 -4.45 7.17; W -6.25 2.36 7.78; W -5.83 2.71 -8.05; W -3.98 -2.32 -9.26; W 1.18 1.70 10.24; W 4.25 -2.32 -9.26; W 6.08 -4.12 -7.45; W 0.09 4.12 9.63; W -1.57 1.70 10.24; W -1.27 2.01 -10.51; W 1.48 2.01 -10.50; W -2.65 4.12 9.63; W 2.84 4.12 9.63; W 0.61 4.49 -9.97; W 3.92 1.70 10.24; W -0.77 -0.92 11.05; W -0.37 -0.55 -11.11; W -2.14 4.49 -9.97; W -4.31 1.70 10.24; W 1.98 -0.92 11.05; W 2.38 -0.55 -11.11; W -4.01 2.01 -10.51; W 6.52 -2.65 9.03; W 4.22 2.01 -10.50; W -3.11 -0.55 -11.11; W -3.51 -0.92 11.05; W -5.39 4.12 9.63; W 0.00 -3.51 11.38; W -4.88 4.50 -9.97; W 4.72 -0.92 11.05; W 0.72 -2.96 -11.72; W 2.74 -3.51 11.38; W -2.75 -3.51 11.38; W 5.12 -0.55 -11.11; W -2.02 -2.96 -11.72; W 3.46 -2.96 -11.72; W 0.45 1.16 12.62; W -2.29 1.16 12.62; W 3.20 1.16 12.62; W -0.31 3.75 -12.53; W 5.49 -3.51 11.38; W 2.43 3.75 -12.53; W -7.63 4.49 -9.97; W -3.06 3.75 -12.53; W 6.21 -2.96 -11.72; W -5.03 1.16 12.62; W -5.80 3.75 -12.53"}, "notes_on_the_results": {"doubts": ["In RPBE, at the boundary, there's no value. Another form or spin state lies over 0.05 eV below r²SCAN's lowest there, in that method."]}, "run_times": ["relaxations with the learned potential PET-MAD, which propose the guest's sites, 4 runs (128 to 160 atoms): 58 to 227 s each on 16 vCPUs (AMD EPYC, Intel Xeon).", "r²SCAN relaxation, 15 runs (128 to 161 atoms): 101 to 736 s each on 8 vCPUs (AMD EPYC, Intel Xeon).", "r²SCAN single point, with a search for lower electronic states, in the DFT code, 8 runs (128 to 161 atoms): 259 to 1,569 s each on 16 vCPUs (AMD EPYC).", "r²SCAN single point, with a search for lower electronic states, in the DFT code, 2 runs (128 to 129 atoms): 32 to 33 s each on one H200.", "PBEsol stresses of the perfect crystal, for its lattice, in the DFT code (1 atoms): 4 s on 16 vCPUs (AMD EPYC).", "PBEsol single point, with a search for lower electronic states, in the DFT code, 6 runs (129 to 161 atoms): 13 to 41 s each on one H100.", "PBEsol single point, with a search for lower electronic states, in the DFT code (128 atoms): 15 s on one H200.", "RPBE stresses of the perfect crystal, for its lattice, in the DFT code (1 atoms): 5 s on 16 vCPUs (AMD EPYC).", "RPBE single point, with a search for lower electronic states, in the DFT code, 2 runs (128 to 129 atoms): 14 to 19 s each on one H200.", "RPBE single point, with a search for lower electronic states, in the DFT code, 5 runs (160 to 161 atoms): 29 to 53 s each on one H100.", "r²SCAN relaxation, 6 runs (160 to 161 atoms): 17 to 24 s each on one H100.", "r²SCAN single point, with a search for lower electronic states, in the DFT code, 3 runs (160 to 161 atoms): 71 to 98 s each on one H100."]}